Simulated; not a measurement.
{"formula": "Y2Pd4CuAs3", "space_group": "P-4m2", "property": "plasma frequency and Fermi velocity", "method": {"name": "r²SCAN", "program": "The DFT code and BoltzTraP2 26.3.1", "known_error": "In our tests on 28 metals, its plasma frequencies missed the measured ones by 13% in the median and were mostly too high, most of all in the magnets Fe and FeSn, at 1.7 and 2.6 times the measured."}, "notes": ["BoltzTraP2 interpolated the bands from 720 irreducible k-points. The sums over the Fermi surface are at 300 K, without spin–orbit coupling. The plasma frequency is Drude's, unscreened. All electrons are taken to have one mean free path λ, which isn't calculated. Correlations that make electrons heavier are left out."], "structure": {"cell": {"a": 4.182, "c": 10.325}, "sites": [["Y", "2g", 0, 0.5, 0.2443], ["Pd", "1a", 0, 0, 0], ["Pd", "1b", 0.5, 0.5, 0], ["Pd", "2g", 0, 0.5, 0.6285], ["Cu", "1c", 0.5, 0.5, 0.5], ["As", "1d", 0, 0, 0.5], ["As", "2g", 0, 0.5, 0.8594]], "relaxed_in": "r²SCAN", "starting_structure": "a guess, made by putting other elements into a known structure and scaling its cell"}, "values": {"plasma_frequency_eV": 3.71, "rms_fermi_velocity_1e5_m_per_s": 4.85, "resistivity_times_mean_free_path_1e-16_ohm_m2": 18.7, "lowest_plasma_frequency_eV": 2.94, "highest_plasma_frequency_eV": 4.03, "resistivity_times_mean_free_path_along_best_axis_1e-16_ohm_m2": 15.7, "resistivity_times_mean_free_path_along_worst_axis_1e-16_ohm_m2": 29.9}, "ground_state": {"method": "r²SCAN", "program": "dft", "energy_above_hull_meV_per_atom": 91, "magnetic_order": "none"}, "notes_on_the_results": {"notes": ["The plasma frequency is 4.03 eV in the ab plane and 2.94 along c, with a root mean square of 3.71. On their own k-mesh, these sums have 0.40 states per eV and atom at the Fermi level.", "The resistivity times λ is 15.7 × 10⁻¹⁶ Ω m² in the ab plane and 29.9 along c, with a harmonic mean of 18.7."]}, "run_times": {"this_property": ["r²SCAN single point with band energies (10 atoms, 256 k-points, bands at 50 k-points): 25 s on 4 vCPUs (AMD EPYC).", "r²SCAN single point with band energies, 6 runs (10 atoms, 256 k-points): from 11 s (bands at 126 k-points) to 47 s (bands at 720 k-points) on 16 vCPUs, summing to 2.9 min.", "BoltzTraP2, band interpolation and Boltzmann transport, 4 runs (10 atoms, 6 bands): from 3 s (50 irreducible k-points) to 7 s (720 irreducible k-points) on 4 vCPUs (AMD EPYC), summing to 17 s.", "Together these used 48 vCPU-minutes."]}}